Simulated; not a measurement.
{"formula": "Al7S10", "space_group": "R32", "property": "surface energy and band edges", "of": {"face": "(0 2 -2 1)", "terminations": ["2 S (out of 5 S), with Al at 0.75 Å beneath it as cut", "Al, with 3 S (out of 5 S) at 0.49 Å and Al at 0.84 Å beneath it as cut"]}, "method": {"name": "r²SCAN on a slab", "program": "dft"}, "notes": ["The cut isn't flat, but goes round some atoms.", "The cut breaks 4.8 Al–S (2.27 to 2.32 Å) bonds per nm², for the two new faces together.", "The slab's two sides differ, so its energy and stress are their means, and any pair of numbers is in the order of the terminations.", "The slab is bare and stoichiometric. A learned potential (PET-OMat) chose its cut.", "The remaining notes are on the crystal's structure and ground state.", "The gap in r²SCAN is typically 20 to 30% too narrow, by our tests."], "caution": "Some of these results are doubtful; see the notes after them.", "values": {"mean_surface_energy_J_per_m2": null, "ionisation_energy_eV": null, "electron_affinity_eV": null}, "structure": {"cell": {"a": 12.859, "c": 16.184}, "sites": [["Al", "6c", 0, 0, 0.0795], ["Al", "18f", 0.0087, 0.5931, 0.7491], ["Al", "18f", 0.0771, 0.8832, 0.273], ["S", "6c", 0, 0, 0.3213], ["S", "9d", 0.4255, 0, 0], ["S", "9e", 0.8112, 0, 0.5], ["S", "18f", 0.0325, 0.5694, 0.387], ["S", "18f", 0.0694, 0.1884, 0.135]], "relaxed_in": "r²SCAN", "starting_structure": "a guess, made by putting other elements into another crystal's structure, and relaxing or resizing it with learned potentials", "slab": {"atoms": 102, "thickness_A": 15.8, "surface_cell": {"a": 12.86, "b": 13.1, "gamma": 119.4}}}, "ground_state": {"method": "r²SCAN", "program": "dft", "energy_above_hull_meV_per_atom": 10, "magnetic_order": "none"}, "notes_on_the_results": {"notes": ["As cut, the slab has an electric field inside, from a polar cut or from charge that passes between its sides, and it wasn't relaxed. Another termination of this face needn't have one. Such a field tilts a slab's levels, and makes its energy depend on its thickness. So its figures are unreliable, and none is given as a value."], "on_the_method": {"known_error": "None applies, since it gives no value."}}, "run_times": {"this_property": ["The learned potential PET-OMat, first guess at the structure, which DFT may not use (34 atoms): 10 s on 4 vCPUs (AMD EPYC).", "The learned potential PET-OMat, screening and relaxations of candidate slabs, 5 runs: from 89 s (at most 128 atoms, 1 face) to 4.8 min (at most 128 atoms, 10 faces) on 16 vCPUs, summing to 13 min.", "r²SCAN single point, 19 runs: from 11 s (68 atoms, 2 k-points, cell with vacuum) to 8.8 min (170 atoms, 18 k-points, cell with vacuum) on 16 vCPUs, summing to 36 min.", "r²SCAN single point, 4 runs (34 atoms): from 21 s (24 k-points) to 34 s (18 k-points) on 4 vCPUs, summing to 1.8 min.", "r²SCAN relaxation in a fixed cell, 7 runs (cell with vacuum): from 35 s (68 atoms, 4 k-points, 6 steps) to 5.0 min (170 atoms, 8 k-points, 6 steps) on 16 vCPUs (AMD EPYC), summing to 15 min.", "r²SCAN single point with band energies, 3 runs (cell with vacuum): from 1.8 min (102 atoms, 6 k-points, bands at 14 k-points) to 9.2 min (170 atoms, 18 k-points, bands at 10 k-points) on 16 vCPUs (AMD EPYC), summing to 16 min.", "r²SCAN single point with band energies, 2 runs (34 atoms, bands at 1 k-point): 8 s (2×2×2 k-mesh) and 15 s (3×3×3 k-mesh) on 4 vCPUs (AMD EPYC).", "HSE06 single point with band energies (34 atoms, 2×2×2 k-mesh, bands at 2 k-points): 36 s on 16 vCPUs (AMD EPYC).", "HSE06 single point, 3 runs (cell with vacuum): from 45 s (68 atoms, 2 k-points) to 4.1 min (102 atoms, 3 k-points) on 16 vCPUs (AMD EPYC), summing to 6.4 min.", "Together these used 23 vCPU-hours.", "These runs were for 5 cuts of its faces together."]}}